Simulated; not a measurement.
{"reaction": "VOCl3 + AlH3 → VH(O)Cl2 + AlH2Cl", "what": "Exchange of ligands in the gas: Cl on V changes places with H on the Al of AlH3.", "about": "One reaction of two uncharged molecules in the gas. The first is a precursor for atomic layer or chemical vapour deposition, a fragment of one or the product of its earlier exchanges, and the other a co-reactant, etchant, by-product or radical that it may meet. Such reactions run where doses overlap, and are only analogues of those on a surface. The reaction was listed by rule, so the same pair may react faster in another way, and its molecules may never have been made. Each is taken as a monomer, though some, such as BH3 and many of Al's, dimerise. Formulas show which atoms are joined, and no multiple bonds.", "method": {"program": "PySCF 2.15.1, in Gaussian basis sets with density fitting. Elements beyond Kr have scalar-relativistic core potentials, and lighter ones no relativity.", "search": "The learned potential OrbMol-v2 searched each molecule's shapes, conformers and spins. It sought the path from random guesses with the bonds half made, and by drawing the free molecules together, and followed each saddle down on both sides. Isomers of one complex are taken to interconvert freely.", "structures": "The lowest few forms of each molecule and the lowest path's saddles were relaxed in ωB97X-D3(BJ), in def2-TZVP with def2-SVP on C and H. So were that path's intermediates, and the reactants' complex and the deepest one where the potential binds them by over 34 kJ/mol, in one whole spin. That functional also gave the harmonic vibrations (by finite differences), the dipoles, the Mayer bond orders and the Hirshfeld charges, whose free atoms are spherical, spin-restricted Hartree–Fock ones.", "energies": "Single points on those structures in def2-TZVPD, with no counterpoise correction. ωB97M-V is the main method, and each molecule has the spin that is lowest in it. Open shells are unrestricted, and so is a singlet saddle, pair's complex or molecule with a partly filled d shell, where ωB97X-D3(BJ) finds that lower. Those states were tested for stability only in that functional, from which the others start. The d⁰ molecules of Cr, Ru and Os were tested too, unless a doubt says otherwise, but are taken as open shells only where all four functionals prefer that by 8 kJ/mol or more, since exact exchange favours it. Other singlet molecules are restricted and untested. r²SCAN has no exact exchange, and usually puts barriers too low. Spin–orbit coupling is left out, but for the levels of free O, OH and halogen atoms, which are from separate first-order PBE0 runs in our DFT code.", "CCSD(T)": "On restricted Hartree–Fock orbitals with a frozen core, in def2-TZVPP, plus MP2's change on going to def2-QZVPP. It isn't extrapolated to a complete basis. Transition metals' outer s and p shells, and the d shells of Ga to Br and In to I, are correlated in these valence bases with no counterpoise correction, which overbinds their saddles and complexes (by up to 26 kJ/mol, or 39%, in a few tests in MP2).", "thermal_terms": "Ideal gases at 1 bar, of rigid rotors with unscaled harmonic vibrations, each in one conformer. The entropy of modes under about 100 cm⁻¹ is damped by Grimme's formula. All the methods share these terms.", "rates": "Transition-state theory from the free reactants over each saddle, with Eckart's tunnelling. That is in series with their meeting, as hard spheres 5 Å across, and with the products' parting, by detailed balance with such a meeting (or for a single product, with its falling apart at kT/h). They're forward rates, in the limit of high pressure, with any complex in a steady state. An error of 10 kJ/mol changes one eightfold at 300 °C. The shared entropies' error can be tenfold too, and isn't in the spread."}, "known_errors": ["Against measurements on small molecules, ωB97M-V missed three of our five marks. Its reaction enthalpies are off by 7 kJ/mol on average (8%) in 27 cases with no transition metal, which passed, and by 20 (24%) in 14 with one, which missed. Its 16 rates of abstraction are off threefold on average, which passed. Its 12 other rates are off twentyfold, and their changes between like cases by 106%, which missed. The worst are its only two of transition metals: Ti(NMe2)4 with NH3 is ten million times too slow, for no known reason, and Fe(CO)4 with H2, which changes spin, 20,000 times too fast. Its 20 activation energies are off by 7 kJ/mol (42%), which missed. In that order CCSD(T), which lacks that Ti case, is off by 6%, 16%, elevenfold, eightfold and 21%. Four more cases have no calculated rate. Nearly all the rates are of silanes and germanes, and none is of Mo, W, Ru, Rh or Ir, nor of an exchange between centres, a silylation, an addition to an oxo or a transfer of O.", "In 47 random cases with a rate, most of them small, a separate search from other random starts gave one over ten times higher in 1 (2%), by 300,000 times, and over ten times lower in 2.", "DFT refines only the potential's lowest saddle for a stage, unless that fails. "], "molecules": {"VOCl3": {"spin": "singlet", "reacting_bonds": ["V–Cl 2.12 Å, order 1.12"], "charges_e": ["V +0.45"], "dipole_D": 0.34, "symmetry_number": 3}, "AlH3": {"spin": "singlet", "reacting_bonds": ["Al–H 1.59 Å, order 0.95"], "charges_e": ["Al +0.49"], "dipole_D": 0.0, "symmetry_number": 6}, "VH(O)Cl2": {"spin": "singlet", "reacting_bonds": ["V–H 1.59 Å, order 0.93"], "charges_e": ["V +0.46"], "dipole_D": 0.63, "symmetry_number": 1}, "AlH2Cl": {"spin": "singlet", "reacting_bonds": ["Al–Cl 2.10 Å, order 1.18"], "charges_e": ["Al +0.52"], "dipole_D": 1.3, "symmetry_number": 2}}, "reaction_enthalpy_at_298_K_kJ_mol": {"ωB97M-V": -43.9, "PW6B95-D3(BJ)": -29.5, "PBE0-D3(BJ)": -27.4, "r²SCAN-D4": -16.5, "CCSD(T)": -33.0, "range": "27.4 kJ/mol, 91% of their mean size", "signs": "agree"}, "of_which_zero_point_kJ_mol": 3.2, "reaction_entropy_at_298_K_J_mol_K": 28.8, "ωB97M-V_reaction_free_energy_at_1_bar_kJ_mol": {"100 °C": -54.7, "200 °C": -57.6, "300 °C": -60.4, "400 °C": -63.3}, "paths": [{"whole_spin": "singlet", "tries": 64, "path": "The lowest found. A lower one may exist.", "stages": [{"saddle_between": "the reactants' complex and the products' complex, by descents in DFT", "imaginary_mode_cm-1": "218i", "enthalpy_over_the_free_reactants_at_298_K_kJ_mol": {"ωB97M-V": -53.7, "PW6B95-D3(BJ)": -59.7, "PBE0-D3(BJ)": -57.1, "r²SCAN-D4": -54.5, "CCSD(T)": -45.9, "range": "13.8 kJ/mol, 25% of their mean size", "signs": "agree"}, "of_which_zero_point_kJ_mol": 10.0, "entropy_at_298_K_J_mol_K": -148.9, "parting": ["V–Cl 2.22 Å, order 1.05", "Al–H 2.08 Å, order 0.16"], "forming": ["V–H 1.62 Å, order 0.75", "Al–Cl 3.03 Å, order 0.12"], "other_bonds_between_the_two": ["V–Al 2.69 Å, order 0.24", "O–Al 1.85 Å, order 0.68"], "charge_on_the_first_reactants_atoms_e": -0.2, "structure_Å": "V 0.00 0.00 0.00; Cl -0.51 0.21 2.10; Cl 1.32 -1.75 0.36; Cl 0.25 2.08 -0.53; O -1.08 -0.63 -1.04; Al 0.03 -1.31 -2.35; H 0.07 -2.87 -2.35; H 0.27 -0.34 -3.57; H 1.14 -0.01 -1.15"}], "lowest_complexes_found": [{"what": "the products' complex", "enthalpy_over_the_free_reactants_at_298_K_kJ_mol": {"ωB97M-V": -173.6, "PW6B95-D3(BJ)": -164.6, "PBE0-D3(BJ)": -164.6, "r²SCAN-D4": -151.6, "range": "22.0 kJ/mol, 13% of their mean size", "signs": "agree"}, "entropy_at_298_K_J_mol_K": -139.6, "parting": ["V–Cl 4.03 Å, order 0.00", "Al–H 2.85 Å, order 0.02"], "forming": ["V–H 1.57 Å, order 0.88", "Al–Cl 2.08 Å, order 1.21"], "other_bonds_between_the_two": ["V–Al 2.64 Å, order 0.29", "V–H 1.66 Å, order 0.64", "O–Al 1.82 Å, order 0.76"], "charge_on_the_first_reactants_atoms_e": -0.33}, {"what": "the reactants' complex", "enthalpy_over_the_free_reactants_at_298_K_kJ_mol": {"ωB97M-V": -61.0, "PW6B95-D3(BJ)": -74.8, "PBE0-D3(BJ)": -73.9, "r²SCAN-D4": -79.7, "range": "18.7 kJ/mol, 26% of their mean size", "signs": "agree"}, "entropy_at_298_K_J_mol_K": -149.3, "parting": ["V–Cl 2.16 Å, order 1.16", "Al–H 1.78 Å, order 0.36"], "forming": ["V–H 1.74 Å, order 0.56", "Al–Cl 3.57 Å, order 0.00"], "other_bonds_between_the_two": ["V–Al 2.68 Å, order 0.28", "O–Al 1.89 Å, order 0.59"], "charge_on_the_first_reactants_atoms_e": -0.1}]}], "rates": {"°C": [100, 200, 300, 400], "log10_rate_constant_cm3_per_molecule_and_s": {"ωB97M-V": [-9.4, -9.3, -9.5, -9.8], "PW6B95-D3(BJ)": [-9.4, -9.3, -9.3, -9.5], "PBE0-D3(BJ)": [-9.4, -9.3, -9.4, -9.6], "r²SCAN-D4": [-9.4, -9.3, -9.4, -9.7], "CCSD(T)": [-9.4, -9.5, -9.9, -10.3], "range": [0.0, 0.2, 0.6, 0.8]}, "ωB97M-V_log10_chance_per_collision": [0.0, 0.0, -0.2, -0.5], "ωB97M-V_limited_at_300_°C_by": "the reactants' meeting, so this is only a ceiling, and the need to line up can make the real rate far lower", "ωB97M-V_tunnelling_factor_at_the_highest_saddle": [1.0, 1.0, 1.0, 1.0]}, "doubts": ["Some of these results are doubtful; see the notes after them."], "notes_on_the_results": {"doubts": ["Its highest saddle lies below the free reactants in electronic energy, where transition-state theory overstates the rate.", "At 100 °C and 1 bar a complex's free energy in ωB97M-V is 66 kJ/mol under both the free reactants' and the products'. So once collisions have cooled it the pair can be held there, and the products may come far more slowly than this rate, which counts only free reactants."]}, "run_times": ["search over shapes, conformers and spins, with the learned potential OrbMol-v2, 4 runs (4 to 5 atoms): 13 to 17 s each on 4 vCPUs (AMD EPYC, Intel Xeon).", "ωB97X-D3(BJ) relaxations and vibrations, and single points in four functionals, in PySCF, 2 runs (5 atoms): 93 to 162 s each on 8 vCPUs (AMD EPYC).", "ωB97X-D3(BJ) relaxations and vibrations, and single points in four functionals, in PySCF, 2 runs (4 atoms): 15 to 25 s each on 4 vCPUs (AMD EPYC).", "search for a reaction's path, with the learned potential OrbMol-v2 (9 atoms): 168 s on 16 vCPUs (AMD EPYC).", "ωB97X-D3(BJ) single points along a path, and a saddle search from its top, in PySCF (9 atoms): 1,903 s on 8 vCPUs (AMD EPYC).", "ωB97X-D3(BJ) relaxation of a complex, its vibrations, and single points in four functionals, in PySCF, 2 runs (9 atoms): 652 to 669 s each on 8 vCPUs (AMD EPYC).", "CCSD(T) in a triple-zeta basis, and MP2 in that and a quadruple-zeta one, in PySCF (9 atoms): 1,351 s on 16 vCPUs (AMD EPYC).", "CCSD(T) in a triple-zeta basis, and MP2 in that and a quadruple-zeta one, in PySCF, 2 runs (5 atoms): 205 to 396 s each on 8 vCPUs (AMD EPYC).", "CCSD(T) in a triple-zeta basis, and MP2 in that and a quadruple-zeta one, in PySCF, 2 runs (4 atoms): 7 to 17 s each on 4 vCPUs (AMD EPYC)."]}